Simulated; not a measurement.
{"series": "Ordered monolayers: R = octadecyl; bare Au(111); 5.49 molecules per nm²", "what_changes": "the head", "about": "These values are gathered from the members' own records, and the series may have further members that aren't given here. A pair of members is compared in the methods that have both. The methods disagree on it if two put it in opposite orders, each by more than any stated margin, and it's otherwise too close to tell if one is within that margin. Signs are counted likewise. A percentage is null where the mean size is within the margin. Agreement between methods doesn't show that they're right.", "quantities": [{"quantity": "the energy of the equation, per molecule, in eV", "methods_and_checks": ["Plane-wave PAW DFT in VASP 6.6.1, at 0 K with no vibrations. rev-vdW-DF2 relaxed the structures, and r²SCAN+rVV10, optB88-vdW and BEEF-vdW are single points on those. These calculations missed our marks against measured monolayers, as their changes of work function are off by 69 to 87%, mostly too negative, and their energies are unchecked. A second, harder search of 55 random layers found a packing over 0.1 eV lower for 3 of them, by up to 0.3 eV (16%). It moved their changes of work function, which depend strongly on the packing, by about 0.14 eV (12%) on average, and by up to 1.6 eV."], "members": [{"member": "R–COOH → RCOO* + ½ H₂", "rev-vdW-DF2": -1.25, "r²SCAN+rVV10": -1.41, "optB88-vdW": -1.97, "BEEF-vdW": -0.24}, {"member": "R–C≡CH → RCC* + ½ H₂", "rev-vdW-DF2": -1.27, "r²SCAN+rVV10": -1.35, "optB88-vdW": -1.83, "BEEF-vdW": -0.45}, {"member": "R–NH₂ → RNH₂*", "note": "Not every molecule has a bond to the face, going by distances.", "rev-vdW-DF2": -2.06, "r²SCAN+rVV10": -2.16, "optB88-vdW": -2.72, "BEEF-vdW": -1.44}, {"member": "R–OH → RO* + ½ H₂", "rev-vdW-DF2": -0.63, "r²SCAN+rVV10": -0.7, "optB88-vdW": -1.29, "BEEF-vdW": 0.14}, {"member": "R–SH → RS* + ½ H₂", "rev-vdW-DF2": -1.91, "r²SCAN+rVV10": -1.99, "optB88-vdW": -2.49, "BEEF-vdW": -0.98}], "agreement": {"margin": 0.1, "all methods": {"on_each_member's_sign": {"agree": 4, "disagree": 1}, "on_each_pair's_order": {"agree": 9, "disagree": 1}}, "r²SCAN+rVV10 against rev-vdW-DF2": {"on_each_member's_sign": {"agree": 5, "disagree": 0}, "on_each_pair's_order": {"agree": 9, "disagree": 0, "too_close_to_tell": 1}, "mean_difference": -0.098, "mean_absolute_difference_as_percent_of_the_mean_size": 6.9, "mean_absolute_difference_in_changes_between_members_as_percent_of_their_mean_size": 5.7}, "optB88-vdW against rev-vdW-DF2": {"on_each_member's_sign": {"agree": 5, "disagree": 0}, "on_each_pair's_order": {"agree": 9, "disagree": 0, "too_close_to_tell": 1}, "mean_difference": -0.636, "mean_absolute_difference_as_percent_of_the_mean_size": 44.7, "mean_absolute_difference_in_changes_between_members_as_percent_of_their_mean_size": 11.4}, "BEEF-vdW against rev-vdW-DF2": {"on_each_member's_sign": {"agree": 4, "disagree": 1}, "on_each_pair's_order": {"agree": 9, "disagree": 0, "too_close_to_tell": 1}, "mean_difference": 0.83, "mean_absolute_difference_as_percent_of_the_mean_size": 58.3, "mean_absolute_difference_in_changes_between_members_as_percent_of_their_mean_size": 26.7}}}, {"quantity": "the change of work function, in eV", "methods_and_checks": ["Plane-wave PAW DFT in VASP 6.6.1, at 0 K with no vibrations. rev-vdW-DF2 relaxed the structures, and r²SCAN+rVV10, optB88-vdW and BEEF-vdW are single points on those. These calculations missed our marks against measured monolayers, as their changes of work function are off by 69 to 87%, mostly too negative, and their energies are unchecked. A second, harder search of 55 random layers found a packing over 0.1 eV lower for 3 of them, by up to 0.3 eV (16%). It moved their changes of work function, which depend strongly on the packing, by about 0.14 eV (12%) on average, and by up to 1.6 eV."], "members": [{"member": "R–COOH → RCOO* + ½ H₂", "rev-vdW-DF2": -1.03, "r²SCAN+rVV10": -0.86, "optB88-vdW": -0.96, "BEEF-vdW": -0.74}, {"member": "R–C≡CH → RCC* + ½ H₂", "rev-vdW-DF2": -2.22, "r²SCAN+rVV10": -2.18, "optB88-vdW": -2.17, "BEEF-vdW": -2.01}, {"member": "R–NH₂ → RNH₂*", "note": "Not every molecule has a bond to the face, going by distances.", "rev-vdW-DF2": -2.17, "r²SCAN+rVV10": -2.14, "optB88-vdW": -2.17, "BEEF-vdW": -2.06}, {"member": "R–OH → RO* + ½ H₂", "rev-vdW-DF2": -0.76, "r²SCAN+rVV10": -0.58, "optB88-vdW": -0.7, "BEEF-vdW": -0.49}, {"member": "R–SH → RS* + ½ H₂", "rev-vdW-DF2": -1.65, "r²SCAN+rVV10": -1.55, "optB88-vdW": -1.59, "BEEF-vdW": -1.4}], "agreement": {"margin": 0.3, "all methods": {"on_each_member's_sign": {"agree": 5, "disagree": 0}, "on_each_pair's_order": {"agree": 8, "disagree": 0, "too_close_to_tell": 2}}, "r²SCAN+rVV10 against rev-vdW-DF2": {"on_each_member's_sign": {"agree": 5, "disagree": 0}, "on_each_pair's_order": {"agree": 8, "disagree": 0, "too_close_to_tell": 2}, "mean_difference": 0.104, "mean_absolute_difference_as_percent_of_the_mean_size": 6.6, "mean_absolute_difference_in_changes_between_members_as_percent_of_their_mean_size": 10.6}, "optB88-vdW against rev-vdW-DF2": {"on_each_member's_sign": {"agree": 5, "disagree": 0}, "on_each_pair's_order": {"agree": 8, "disagree": 0, "too_close_to_tell": 2}, "mean_difference": 0.048, "mean_absolute_difference_as_percent_of_the_mean_size": 3.1, "mean_absolute_difference_in_changes_between_members_as_percent_of_their_mean_size": 3.7}, "BEEF-vdW against rev-vdW-DF2": {"on_each_member's_sign": {"agree": 5, "disagree": 0}, "on_each_pair's_order": {"agree": 8, "disagree": 0, "too_close_to_tell": 2}, "mean_difference": 0.226, "mean_absolute_difference_as_percent_of_the_mean_size": 14.4, "mean_absolute_difference_in_changes_between_members_as_percent_of_their_mean_size": 10.3}}}]}